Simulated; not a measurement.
{"formula": "Y2Au6Ga", "space_group": "P-3m1", "property": "Bader charges", "method": {"name": "r²SCAN, with Bader's analysis of the density", "program": "our DFT code", "known_error": "In our tests on over 100 crystals, our DFT code's and VASP's mean charges of an element differed by 0.01 e in the median, and by about 0.3 e at most, in perchlorates, where our DFT code's match a calculation with all the electrons."}, "notes": ["A Bader charge is not an oxidation state: in a salt it's usually smaller, and in an alloy it also counts how the atoms share the space.", "Our own script averages the atoms' charges, and gives any maximum of the density on a bond between two like atoms of a non-metal or metalloid to those atoms.", "Electrons between the atoms, as in an electride, count as an atom's unless the density has a maximum there.", "The values leave out spin–orbit coupling."], "structure": {"cell": {"a": 6.256, "c": 5.346}, "sites": [["Y", "2d", "1/3", "2/3", 0.1778], ["Au", "6i", 0.1827, 0.8173, 0.6927], ["Ga", "1a", 0, 0, 0]], "relaxed_in": "r²SCAN", "starting_structure": "a guess, made by putting other elements into a known structure and scaling its cell"}, "values": {"mean_charges_e": {"Y": 1.89, "Au": -0.74, "Ga": 0.64}, "mean_basin_volumes_Å3": {"Y": 15.1, "Au": 23.1, "Ga": 12.7}}, "ground_state": {"method": "r²SCAN", "program": "our DFT code", "energy_above_hull_meV_per_atom": 51, "magnetic_order": "none"}, "run_times": {"this_property": ["Our DFT code, r²SCAN single point with Bader charges (9 atoms, 576 k-points): 33 s on 4 vCPUs (Intel Xeon)."]}}